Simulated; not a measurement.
{"material": "Fm-3m NbN(100) on R-3m Ba₃As₂O₈(01-12)", "family": "metals on semiconductors and insulators", "design": {"substrate": "Ba3As2O8", "film": "NbN", "fit": 1}, "method": "One abrupt interface between two stoichiometric slabs in vacuum, at 0 K, with the film strained to the substrate. Indices are on the axes of each space group's standard setting. Each crystal was relaxed beforehand in r²SCAN+rVV10 in VASP. The learned potential PET-MAD ranked its faces and endings, and with D3 chose the arrangement, and but for magnetic metals and some other magnets set the film's thinning and inner displacements and each slab's far face, which DFT holds as they are. r²SCAN+rVV10 in our DFT code (PAW, 480 eV, dipole correction) relaxed up to 6 Å on each side of the interface, and the same atoms of each slab alone, for up to three pairs of endings. The values are those of the pair with the highest work of separation less the cost of its two cuts, which is the potential's less what the bare slabs gain in DFT. Band edges are those of the unstrained bulk crystals in HSE06, plus any spin–orbit shift from r²SCAN in VASP, lined up by the atoms' potentials in each slab's middle, and followed to the interface along any field there.", "check_against_measurements": {"summary": "The barriers were compared with published measurements on 249 pairs, whatever face was measured and with a pair's two barriers related by its measured gap, and were 0.45 eV off for electrons and 0.53 for holes (root mean square), with the largest misses on wide gaps. Their differences between two substrates under one metal beat predicting none, though for electrons only narrowly without the gaps of over 5 eV, but those between two metals on one substrate didn't: they were 0.44 eV off against 0.38, though 70% of those measured at 0.2 eV or more had the right sign. The works were compared with those of 62 pairs, mostly from liquid drops on ceramics or glass and then raised by 28% (the median by which the solid metals' calculated surface energies exceed their liquids' measured surface tensions), and were 0.76 J/m² too high on average, most of all on nitrides, SiC and diamond, and their differences were worse than predicting none (1.04 against 0.54 J/m²). The dipole is unchecked. Where two metals' barriers were calculated to differ by 0.65 eV or more, the measured difference was typically a third of that, so a ranking of metals is the calculation's, and may not hold in real contacts. The 25 electron barriers that were calculated at 0.6 eV or less, with 1.5 eV or more for holes, were 0.5 eV too low on average. About a fifth of the library was added after this comparison: most of its magnets, ordered alloys and semimetals, every crystal of over 24 atoms, and those with Pr, Nd or a noble gas. Eleven electron barriers with those metals, seven of them Cr's, were then 0.77 eV off, or 0.43 without Cr on BN, which was 2.2 eV too low. Three more were stopped unfinished.", "properties": {"electron barrier": {"bar": "missed, with an error in a change of substrate of 0.63 eV, against a bar of 0.40 and 1.31 for predicting no change", "least_change_taken_as_resolved": "0.65 eV"}, "hole barrier": {"bar": "missed, with an error in a change of substrate of 0.80 eV, against a bar of 0.40 and 1.71 for predicting no change", "least_change_taken_as_resolved": "0.8 eV"}}, "failed": {"a barrier's change between two metals on one substrate": "an error of 0.44 eV, against a bar of 0.40 and 0.38 for predicting no change", "work of separation": "an error in a change of 1.04 J/m², against a bar of 0.45 and 0.54 for predicting no change"}}, "known_limit": "Against measurements of liquid metals on crystals with a gap, this method's works of separation did worse than predicting no change. They are those of ideal, clean faces, and can be many times the measured ones, above all on diamond, SiC and nitrides. Our DFT code often warns that a k-mesh, which is shifted off Γ, lacks the crystal's symmetry. For 107 bulk crystals with that warning, the HSE06 gaps were within 0.1 eV of VASP's. Its effect on the slabs is untested.", "warnings": ["Nothing tests how far the two crystals would react in time, or whether this interface could be grown. Other faces, endings or oxygen contents can give very different values."], "caution": "Some of these results are doubtful; see the notes after them.", "substrate": {"formula": "Ba3As2O8", "space_group": "R-3m", "lattice_lengths_A": [5.752, 5.752, 21.204], "face": "(01-12)", "cells_in_the_ending": 1, "outer_planes_before_relaxing": "BaO, O at 0.5 Å, As at 1.2 Å, BaO₄ at 2.0 Å", "on_the_relaxed_bare_face": "each element's outermost atom lies at a depth of 0.0 Å for O, 0.5 Å for Ba and 1.2 Å for As", "hse06_gap_eV": 6.27, "r2scan_rvv10_gap_without_spin_orbit_coupling_eV": 5.1, "spin_orbit_coupling_included": true, "bare_ionisation_energy_eV": 6.98, "bare_electron_affinity_eV": 0.71}, "film": {"formula": "NbN", "space_group": "Fm-3m", "lattice_lengths_A": [4.404, 4.404, 4.404], "face": "(100)", "cells_in_the_ending": 1, "outer_planes_before_relaxing": "NbN, NbN at 2.2 Å", "on_the_relaxed_bare_face": "each element's outermost atom lies at a depth of 0.0 Å for N and 0.4 Å for Nb", "note": "The lattice lengths are the unstrained crystal's, and the bare levels the strained film's.", "bare_work_function_eV": 3.04}, "fit": "9 cells of NbN(100) on 2 of Ba₃As₂O₈(01-12), with [02-1] along [20-2-1], in 89.8 Å² and 212 atoms; the film is strained by +4.5% and −1.5% in the plane and −0.2% along its normal", "values": {"electron_barrier_eV": 0.95, "hole_barrier_eV": 5.32, "work_of_separation_J_per_m2": 0.94, "shortest_distance_across_A": 2.24, "interface_dipole_eV": 1.38}, "standard_errors": {}, "definitions": {"electron_barrier_eV": "The substrate's conduction edge less the Fermi level.", "hole_barrier_eV": "The Fermi level less the substrate's valence edge.", "work_of_separation_J_per_m2": "The energy to part the interface into two relaxed slabs, with the film still strained.", "shortest_distance_across_A": "The shortest distance between an atom of the substrate and one of the film.", "interface_dipole_eV": "How far joining raises the film's levels against the substrate's, from where a common vacuum level puts them."}, "search": ["the learned potential PET-MAD, with D3's dispersion, relaxed 32 placings, and has a work of separation of 1.01 J/m² for this one", "Ba₃As₂O₈ ends, before relaxing and in one cell of its face, in BaO, O at 0.5 Å, As at 1.2 Å, BaO₄ at 2.0 Å", "NbN ends, before relaxing and in one cell of its face, in NbN, NbN at 2.2 Å"], "other_endings": [], "bonding": "shortest distance across 2.24 Å (Nb–O, the film's atom first); contacts within 1.17 times their covalent radii and 0.7 Å of both atoms' shortest: Nb–O 4.5 per nm² at 2.24–2.38 Å, N–Ba 2.2 per nm² at 2.64–2.72 Å, Nb–Ba 1.1 per nm² at 3.35 Å", "structure": {"cell_A": [[5.752, 7.809, 0.0], [-5.752, 7.809, 0.0], [0.0, 0.0, 44.8]], "symbols": "O Ba O As O O Ba O O As O Ba O O Ba O As O O Ba O O As O Ba O O Ba O As O O Ba O O As O Ba O O Ba O As O O Ba O O As O Ba O O Ba O As O O Ba O O As O Ba O O Ba O As O O Ba O O As O Ba O O Ba O As O O Ba O O As O Ba O O Ba O As O O Ba O O As O Ba O Nb N Nb N Nb N Nb N Nb N Nb N Nb N Nb N Nb N Nb N Nb N Nb N Nb N Nb N Nb N Nb N Nb N Nb N Nb N Nb N Nb N Nb N Nb N Nb N Nb N Nb N Nb N Nb N Nb N Nb N Nb N Nb N Nb N Nb N Nb N Nb N Nb N Nb N Nb N Nb N Nb N Nb N Nb N Nb N Nb N Nb N Nb N Nb N Nb N Nb N Nb N Nb N Nb N Nb N", "substrate_atoms": 104, "positions_from_the_learned_potential_A": [[-0.0, 6.04, 6.9], [2.87, 5.35, 7.42], [-0.01, 1.01, 7.68], [-0.0, 7.21, 8.12], [1.45, 3.78, 8.98], [-1.45, 11.59, 8.98], [-2.87, 9.29, 9.14], [4.34, 6.94, 9.1], [1.41, 6.94, 9.1], [-0.0, 3.59, 9.85], [0.0, 9.89, 10.63], [2.88, 5.32, 10.97], [-0.0, 4.79, 11.07], [-2.88, 8.07, 11.52], [0.0, 7.52, 11.65], [-2.88, 10.78, 12.01], [-2.88, 9.26, 12.73], [4.26, 5.88, 13.43], [1.49, 5.88, 13.43], [0.0, 3.57, 13.57], [-4.26, 9.08, 13.7], [-1.49, 9.08, 13.7], [2.88, 5.69, 14.41], [2.88, 4.16, 15.13], [0.0, 7.44, 15.42], [2.88, 6.9, 15.61], [0.0, 2.36, 16.03], [-2.88, 9.63, 16.22], [0.0, 5.1, 16.52], [0.0, 3.57, 17.24], [-4.36, 8.0, 17.94], [-1.39, 8.0, 17.94], [2.88, 5.69, 18.08], [-1.39, 11.2, 18.21], [1.39, 3.39, 18.21], [0.0, 0.0, 18.91], [-0.01, 14.12, 19.7], [-2.89, 9.49, 19.97], [-0.0, 1.2, 20.14], [2.87, 4.44, 20.57], [-0.02, 3.93, 20.57], [2.94, 7.18, 21.24], [2.89, 5.59, 21.83], [-1.41, 10.05, 22.7], [-4.11, 9.6, 22.66], [-0.1, 15.45, 22.47], [1.44, 5.39, 22.68], [-1.44, 13.14, 22.72], [-2.75, 9.67, 23.69], [-2.28, 8.25, 24.53], [0.24, 11.63, 24.2], [-3.19, 10.9, 24.78], [-0.0, 13.85, 6.9], [-2.88, 5.35, 7.42], [-0.01, 8.82, 7.68], [-0.0, 15.02, 8.12], [1.45, 11.59, 8.98], [-1.45, 3.78, 8.98], [2.88, 9.29, 9.14], [-1.41, 6.94, 9.1], [-4.35, 6.94, 9.1], [-0.0, 11.4, 9.85], [0.0, 2.08, 10.63], [-2.87, 5.32, 10.97], [-0.0, 12.6, 11.07], [2.88, 8.07, 11.52], [0.0, 15.33, 11.65], [2.88, 10.78, 12.01], [2.88, 9.26, 12.73], [-1.49, 5.88, 13.43], [-4.26, 5.88, 13.43], [0.0, 11.38, 13.57], [1.49, 9.08, 13.7], [4.26, 9.08, 13.7], [-2.88, 5.69, 14.41], [-2.88, 4.16, 15.13], [0.0, 15.25, 15.42], [-2.88, 6.9, 15.61], [0.0, 10.17, 16.03], [2.88, 9.63, 16.22], [0.0, 12.91, 16.52], [0.0, 11.38, 17.24], [1.39, 8.0, 17.94], [4.36, 8.0, 17.94], [-2.88, 5.69, 18.08], [-1.39, 3.39, 18.21], [1.39, 11.2, 18.21], [0.0, 7.81, 18.91], [0.02, 6.31, 19.68], [2.89, 9.49, 19.9], [0.02, 8.99, 20.17], [-2.94, 4.42, 20.53], [-0.06, 11.76, 20.56], [-2.8, 7.16, 21.12], [-2.86, 5.59, 21.76], [3.91, 10.03, 22.42], [1.62, 9.19, 23.88], [-0.07, 7.62, 22.53], [1.46, 13.23, 22.65], [-1.41, 5.35, 22.59], [3.19, 9.78, 23.94], [4.47, 8.89, 24.69], [0.07, 3.74, 24.12], [3.07, 11.31, 24.73], [4.74, 6.66, 37.63], [2.51, 7.1, 37.9], [2.5, 7.09, 35.71], [4.74, 6.66, 35.54], [4.73, 6.66, 33.39], [2.5, 7.09, 33.39], [2.3, 7.29, 31.24], [4.5, 6.66, 31.14], [4.68, 6.71, 28.88], [2.48, 7.06, 29.06], [2.53, 7.07, 27.01], [4.66, 6.6, 26.6], [-4.21, 8.4, 37.63], [-0.69, 1.02, 37.9], [-0.69, 1.02, 35.71], [-4.21, 8.39, 35.54], [-4.21, 8.39, 33.39], [-0.7, 1.02, 33.39], [5.03, 8.75, 31.26], [-4.35, 8.53, 31.11], [-4.21, 8.48, 28.85], [-0.81, 1.11, 29.0], [4.92, 8.74, 26.85], [-4.38, 8.52, 26.61], [-1.65, 10.13, 37.63], [1.87, 2.76, 37.9], [1.86, 2.75, 35.71], [-1.65, 10.13, 35.54], [-1.66, 10.13, 33.39], [1.86, 2.75, 33.39], [1.99, 2.83, 31.21], [-1.51, 10.15, 31.22], [-1.88, 10.18, 29.03], [1.62, 2.82, 29.04], [2.01, 2.8, 26.91], [-1.6, 10.15, 26.87], [0.91, 11.87, 37.63], [-1.33, 12.3, 37.9], [-1.33, 12.3, 35.71], [0.9, 11.86, 35.54], [0.9, 11.86, 33.39], [-1.34, 12.3, 33.39], [-1.55, 12.32, 31.24], [0.88, 11.92, 31.24], [1.01, 11.93, 28.96], [-1.23, 12.3, 29.09], [-1.56, 12.38, 27.05], [0.81, 11.91, 26.85], [-2.29, 5.8, 37.63], [-4.52, 6.23, 37.9], [-4.53, 6.22, 35.71], [-2.29, 5.79, 35.54], [-2.3, 5.79, 33.39], [-4.53, 6.22, 33.39], [1.01, 14.2, 31.31], [-2.53, 5.97, 31.19], [-2.32, 5.75, 28.95], [-4.57, 6.29, 29.08], [-4.67, 6.37, 26.99], [-2.43, 5.92, 26.72], [0.27, 7.53, 37.63], [-1.97, 7.96, 37.9], [-1.97, 7.96, 35.71], [0.27, 7.53, 35.54], [0.26, 7.52, 33.39], [-1.98, 7.96, 33.39], [-2.22, 8.11, 31.24], [0.01, 7.56, 31.23], [0.32, 7.64, 29.04], [-2.0, 7.96, 28.98], [-2.29, 8.07, 26.8], [0.23, 7.54, 26.8], [2.82, 9.27, 37.63], [0.59, 9.7, 37.9], [0.59, 9.7, 35.71], [2.82, 9.26, 35.54], [2.82, 9.26, 33.39], [0.58, 9.69, 33.39], [0.7, 9.64, 31.21], [2.91, 9.41, 31.23], [2.6, 9.24, 29.05], [0.38, 9.85, 29.07], [0.67, 9.54, 27.05], [2.75, 9.29, 26.87], [-0.37, 3.19, 37.63], [-2.61, 3.63, 37.9], [-2.61, 3.62, 35.71], [-0.37, 3.19, 35.54], [-0.38, 3.19, 33.39], [-2.62, 3.62, 33.39], [-2.53, 3.79, 31.22], [-0.3, 3.14, 31.23], [-0.57, 3.34, 29.01], [3.07, 11.37, 29.05], [-2.6, 3.8, 26.9], [-0.44, 3.24, 26.84], [2.18, 4.93, 37.63], [-0.05, 5.36, 37.9], [-0.05, 5.36, 35.71], [2.18, 4.92, 35.54], [2.18, 4.92, 33.39], [-0.06, 5.36, 33.39], [-0.32, 5.36, 31.25], [1.98, 5.07, 31.23], [2.27, 4.88, 29.03], [-0.01, 5.45, 29.09], [-0.24, 5.48, 27.07], [2.03, 4.98, 26.81]], "relaxed_positions_A": [[-0.0, 6.04, 6.9], [2.87, 5.35, 7.42], [-0.01, 1.01, 7.68], [-0.0, 7.21, 8.12], [1.45, 3.78, 8.98], [-1.45, 11.59, 8.98], [-2.87, 9.29, 9.14], [4.34, 6.94, 9.1], [1.41, 6.94, 9.1], [-0.0, 3.59, 9.85], [0.0, 9.89, 10.63], [2.88, 5.32, 10.97], [-0.0, 4.79, 11.07], [-2.88, 8.07, 11.52], [0.0, 7.52, 11.65], [-2.88, 10.78, 12.01], [-2.88, 9.26, 12.73], [4.26, 5.88, 13.43], [1.49, 5.88, 13.43], [0.0, 3.57, 13.57], [-4.26, 9.08, 13.7], [-1.49, 9.08, 13.7], [2.88, 5.69, 14.41], [2.88, 4.16, 15.13], [0.0, 7.44, 15.42], [2.88, 6.9, 15.61], [0.0, 2.36, 16.03], [-2.88, 9.63, 16.22], [0.0, 5.1, 16.52], [0.0, 3.57, 17.24], [-4.36, 8.0, 17.94], [-1.39, 8.0, 17.94], [2.88, 5.69, 18.08], [-1.39, 11.2, 18.21], [1.39, 3.39, 18.21], [0.0, 0.0, 18.91], [-0.01, 14.09, 19.62], [-2.89, 9.51, 20.02], [-0.0, 1.19, 20.13], [2.87, 4.45, 20.54], [-0.02, 3.94, 20.65], [2.97, 7.17, 21.08], [2.89, 5.63, 21.78], [-1.42, 10.13, 22.57], [-4.1, 9.69, 22.56], [-0.09, 15.51, 22.51], [1.42, 5.46, 22.6], [-1.45, 13.2, 22.67], [-2.75, 9.76, 23.6], [-2.28, 8.34, 24.4], [0.24, 11.69, 24.24], [-3.14, 11.01, 24.67], [-0.0, 13.85, 6.9], [-2.88, 5.35, 7.42], [-0.01, 8.82, 7.68], [-0.0, 15.02, 8.12], [1.45, 11.59, 8.98], [-1.45, 3.78, 8.98], [2.88, 9.29, 9.14], [-1.41, 6.94, 9.1], [-4.35, 6.94, 9.1], [-0.0, 11.4, 9.85], [0.0, 2.08, 10.63], [-2.87, 5.32, 10.97], [-0.0, 12.6, 11.07], [2.88, 8.07, 11.52], [0.0, 15.33, 11.65], [2.88, 10.78, 12.01], [2.88, 9.26, 12.73], [-1.49, 5.88, 13.43], [-4.26, 5.88, 13.43], [0.0, 11.38, 13.57], [1.49, 9.08, 13.7], [4.26, 9.08, 13.7], [-2.88, 5.69, 14.41], [-2.88, 4.16, 15.13], [0.0, 15.25, 15.42], [-2.88, 6.9, 15.61], [0.0, 10.17, 16.03], [2.88, 9.63, 16.22], [0.0, 12.91, 16.52], [0.0, 11.38, 17.24], [1.39, 8.0, 17.94], [4.36, 8.0, 17.94], [-2.88, 5.69, 18.08], [-1.39, 3.39, 18.21], [1.39, 11.2, 18.21], [0.0, 7.81, 18.91], [0.01, 6.27, 19.59], [2.89, 9.5, 19.95], [0.02, 8.98, 20.16], [-2.95, 4.42, 20.49], [-0.07, 11.77, 20.64], [-2.82, 7.14, 21.0], [-2.87, 5.6, 21.71], [4.0, 10.11, 22.33], [1.65, 9.3, 23.59], [-0.14, 7.67, 22.64], [1.43, 13.26, 22.57], [-1.43, 5.37, 22.54], [3.22, 9.87, 23.83], [4.46, 8.96, 24.59], [0.09, 3.81, 24.18], [3.06, 11.37, 24.63], [4.7, 6.75, 37.57], [2.47, 7.18, 37.83], [2.47, 7.18, 35.65], [4.7, 6.74, 35.48], [4.7, 6.74, 33.32], [2.46, 7.18, 33.32], [2.22, 7.35, 31.19], [4.48, 6.71, 31.11], [4.74, 6.81, 28.9], [2.51, 7.1, 29.01], [2.53, 7.12, 26.95], [4.66, 6.67, 26.56], [-4.24, 8.48, 37.57], [-0.73, 1.11, 37.83], [-0.73, 1.1, 35.65], [-4.24, 8.48, 35.48], [-4.25, 8.48, 33.32], [-0.74, 1.1, 33.32], [5.15, 8.76, 31.17], [-4.27, 8.6, 31.03], [-4.36, 8.47, 28.78], [-0.87, 1.2, 28.95], [4.86, 8.83, 26.82], [-4.44, 8.63, 26.51], [-1.69, 10.22, 37.57], [1.83, 2.84, 37.83], [1.83, 2.84, 35.65], [-1.69, 10.21, 35.48], [-1.69, 10.21, 33.32], [1.82, 2.84, 33.32], [2.0, 2.93, 31.16], [-1.53, 10.16, 31.16], [-1.86, 10.27, 29.0], [1.62, 2.83, 29.0], [2.0, 2.88, 26.87], [-1.6, 10.23, 26.79], [0.87, 11.95, 37.57], [-1.37, 12.39, 37.83], [-1.37, 12.38, 35.65], [0.87, 11.95, 35.48], [0.86, 11.95, 33.32], [-1.38, 12.38, 33.32], [-1.53, 12.35, 31.18], [0.86, 11.97, 31.18], [1.01, 11.95, 28.9], [-1.22, 12.39, 29.03], [-1.61, 12.44, 27.0], [0.78, 11.96, 26.81], [-2.33, 5.88, 37.57], [-4.56, 6.31, 37.83], [-4.56, 6.31, 35.65], [-2.33, 5.88, 35.48], [-2.33, 5.87, 33.32], [-4.57, 6.31, 33.32], [1.01, 14.26, 31.2], [-2.51, 5.99, 31.08], [-2.33, 5.83, 28.85], [-4.52, 6.27, 28.98], [-4.63, 6.48, 26.9], [-2.51, 5.98, 26.57], [0.23, 7.62, 37.57], [-2.0, 8.05, 37.83], [-2.01, 8.05, 35.65], [0.23, 7.61, 35.48], [0.22, 7.61, 33.32], [-2.01, 8.04, 33.32], [-2.23, 8.12, 31.18], [-0.01, 7.62, 31.11], [0.27, 7.67, 28.96], [-2.05, 8.06, 28.92], [-2.3, 8.14, 26.77], [0.13, 7.62, 26.69], [2.79, 9.35, 37.57], [0.55, 9.79, 37.83], [0.55, 9.78, 35.65], [2.79, 9.35, 35.48], [2.78, 9.34, 33.32], [0.54, 9.78, 33.32], [0.71, 9.67, 31.21], [2.97, 9.41, 31.15], [2.56, 9.29, 28.98], [0.35, 9.89, 29.06], [0.6, 9.61, 27.01], [2.72, 9.35, 26.77], [-0.41, 3.28, 37.57], [-2.64, 3.71, 37.83], [-2.65, 3.71, 35.65], [-0.41, 3.27, 35.48], [-0.42, 3.27, 33.32], [-2.65, 3.7, 33.32], [-2.48, 3.81, 31.2], [-0.3, 3.19, 31.16], [-0.54, 3.39, 28.94], [3.09, 11.42, 29.03], [-2.7, 3.81, 26.86], [-0.46, 3.32, 26.8], [2.15, 5.01, 37.57], [-0.09, 5.45, 37.83], [-0.09, 5.44, 35.65], [2.15, 5.01, 35.48], [2.14, 5.01, 33.32], [-0.1, 5.44, 33.32], [-0.32, 5.41, 31.2], [1.99, 5.12, 31.16], [2.22, 4.93, 28.95], [0.01, 5.49, 29.02], [-0.39, 5.6, 26.98], [1.98, 5.05, 26.72]], "largest_force_eV_per_A": 0.059}, "notes_on_the_results": {"warnings": ["The joined cell has rearranged, moving an atom of O in Ba₃As₂O₈ by 1.7 Å, and another search could end elsewhere."]}, "run_times": ["structure search with the learned potential PET-MAD and D3 (212 atoms): 745 s on 16 vCPUs (AMD EPYC).", "r²SCAN+rVV10 potentials and edges of a bulk crystal in our DFT code (13 atoms): 8 s on 16 vCPUs (AMD EPYC).", "HSE06 band edges of a bulk crystal in our DFT code (13 atoms): 15 s on 16 vCPUs (AMD EPYC).", "r²SCAN+rVV10 relaxation of a slab in our DFT code, 4 runs (104 to 212 atoms): 120 to 1,358 s each on 16 vCPUs (AMD EPYC).", "r²SCAN+rVV10 single point of a slab in our DFT code (212 atoms): 269 s on 60 vCPUs (AMD EPYC).", "r²SCAN+rVV10 single point of a slab in our DFT code, 2 runs (104 to 108 atoms): 122 to 224 s each on 16 vCPUs (AMD EPYC, Intel Xeon)."]}